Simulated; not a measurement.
{"property": "nucleation of a metal on a surface: a small cluster, flat against heaped", "metal": "Sn", "atoms": 6, "substrate": "monolayer 1T-PtSe₂", "series": ["Sn clusters on monolayer 1T-PtSe₂, by the number of atoms", "Clusters of 6 atoms on monolayer 1T-PtSe₂, by the metal", "Clusters of 6 Sn atoms, by the substrate"], "slab": "It's one free-standing layer. Its cell has 48 atoms.", "method": "Plane-wave PAW DFT, with a dipole correction, a 2×2 k-mesh and 0.03 eV of Gaussian smearing, from which the energies are extrapolated to none. r²SCAN+rVV10 (cutoff 570 eV) chose the structures. PBEsol (420 eV) and rev-vdW-DF2 (420 eV) relaxed those again wherever they give a value, with no wider search. Each of these has its own lattice constant. HSE06+D3(BJ) (420 eV) gives single points on r²SCAN+rVV10's structures. In the DFT code each final energy had a search for lower electronic states with collinear spins, which doesn't try every magnetic order. There is no spin–orbit, zero-point or thermal term, and no vibrations were calculated. The free atom is in each method's lowest state, which needn't be the real atom's.", "search": "The learned potentials PET-MAD-S v1.6.0 and PET-OMat-S v1.0.0 (with D3) and a third one relaxed 490 random, grown and altered starts, and any that split or came within 4.3 Å of its periodic image was dropped. r²SCAN+rVV10 at 450 eV on a 1×1 k-mesh shifted off Γ began to relax 21 of their low structures, and went on with 8, of which 4 had the full settings. A potential also chose some of the relaxations' steps, but every structure here ends on DFT's own forces (at most 0.06 eV/Å, or 0.08 in the other relaxed methods).", "definitions": "A cluster is heaped if an atom sits on top of others, or stands over 1.2 Å above one and clearly further from the slab, so an upright one counts. Any other is called flat, and can be tilted, puckered or even three-dimensional. Either may be a saddle. One under which a bond of the slab has parted counts apart, as reacted. Reactions, alloying and defects weren't searched for. But for their difference, the energies are of the lower of flat and heaped, and a positive binding is a gain.", "known_errors": "This method missed our own marks against measurements. In r²SCAN+rVV10, dimers' binding on metals had a median error of 47% (0.09 eV; always guessing the measured median gives 34%), too strong in 6 of 14, with the right sign in 10 of 11 changes over 0.1 eV. Lone atoms' binding, nearly all on metals, had a median error of 26% (0.53 eV; always guessing the measured median gives 15%), too strong in 21 of 26, with the right sign in 48 of 62 changes over 0.1 eV. Whether the flat cluster of six is the lower gave the observed wetting in 50 of 59 pairs, and wrongly said 'wets' in 9 and 'does not wet' in 0, while guessing that metals alone are wetted gets 50. No nitride, silica or passivated face was among these. A search of twice the effort from another seed, on 25 random pairs of this sort, ended over 0.1 eV lower for 8 of 129 structures and as much higher for 1 (by at most 1.2 eV, or 11% of that one's binding against free atoms). It found 6 forms that the first hadn't, and missed 3. With a denser mesh (and a metal one layer thicker) or a wider sheet, the binding per atom of 12 clusters of four against free atoms moved by at most 0.09 eV (2%). Heaped less flat moved by at most 0.11 eV (10% of its mean size), but for one case whose new search missed the lowest heap, by 2.0 eV.", "doubts": ["Some of these results are doubtful; see the notes after them."], "energies_eV": {"heaped less flat, for the whole cluster (positive if flat is lower)": {"r²SCAN+rVV10": -0.9, "PBEsol": -0.91, "rev-vdW-DF2": -0.71, "HSE06+D3(BJ)": -0.44}, "binding per atom, against lone adatoms": {"r²SCAN+rVV10": 1.19, "PBEsol": 1.05, "rev-vdW-DF2": 0.97, "HSE06+D3(BJ)": 1.23}, "binding of the last atom, against a lone adatom": {"r²SCAN+rVV10": 1.73, "PBEsol": 1.46, "rev-vdW-DF2": 1.33}, "binding per atom, against free atoms": {"r²SCAN+rVV10": 2.83, "PBEsol": 3.03, "rev-vdW-DF2": 2.81, "HSE06+D3(BJ)": 2.9}, "binding against two clusters, of 4 and 2 atoms": {"r²SCAN+rVV10": 2.11, "PBEsol": 2.1, "rev-vdW-DF2": 1.74, "HSE06+D3(BJ)": 1.77}, "binding against two clusters, of 3 and 3 atoms": {"r²SCAN+rVV10": 1.95, "PBEsol": 2.16, "rev-vdW-DF2": 1.79}}, "agreement_on_the_sign": {"heaped less flat, for the whole cluster (positive if flat is lower)": "all 4 methods agree", "binding per atom, against lone adatoms": "all 4 methods agree"}, "structures_in_r²SCAN+rVV10": {"surface_cell_ang": [[14.74, 0.0], [7.37, 12.76]], "flat": {"shape": "planar", "raised_atoms": 0, "distances_between_neighbours_ang": [2.81, 2.86, 2.91, 2.92, 3.01, 3.03, 3.06, 3.26, 3.48], "each_atom's_nearest_in_the_slab_ang": ["Se 2.81, Se 3.11", "Se 2.86", "Se 2.88", "Se 2.82", "Se 3.01", "Se 2.74"], "heights_over_the_clean_slab's_highest_atom_but_H_ang": [2.32, 2.74, 2.6, 2.7, 2.89, 2.68], "largest_move_of_a_slab_atom_but_H_ang": 0.21, "bader_charge_e": 1.21, "atoms'_Hirshfeld_moments_muB": [0.1, 0.0, 0.0, 0.0, 0.1, 0.0], "moment_of_the_cell_muB": 0.5, "work_function_eV": 4.15, "binding_within_the_cluster_lifted_off_and_frozen_eV": 13.79, "binding_of_that_frozen_cluster_to_the_slab_eV": 2.26, "distance_to_its_periodic_image_ang": 7.5, "atoms_from_its_middle_ang": ["Sn 0.34 -1.54 -0.33", "Sn -2.76 -0.02 0.09", "Sn -0.25 1.44 -0.06", "Sn 2.07 3.02 0.05", "Sn 2.70 0.08 0.23", "Sn -2.10 -2.98 0.02"], "nearest_slab_atoms_ang": ["Se -1.86 -3.00 -2.71", "Se 0.01 0.10 -2.59", "Se 1.80 3.41 -2.74", "Se -3.64 0.21 -2.62", "Se 3.72 0.21 -2.59", "Se 1.87 -3.00 -2.62"]}, "heaped": {"shape": "three-dimensional", "raised_atoms": 4, "distances_between_neighbours_ang": [2.87, 2.88, 2.9, 2.9, 2.93, 2.94, 2.95, 3.02, 3.03, 3.07, 3.31, 3.49], "each_atom's_nearest_in_the_slab_ang": ["Se 6.47", "Se 4.71", "Se 3.08, Se 3.25, Se 3.25", "Se 5.15", "Se 4.01", "Se 2.97"], "heights_over_the_clean_slab's_highest_atom_but_H_ang": [6.39, 4.59, 2.39, 5.12, 3.69, 2.73], "largest_move_of_a_slab_atom_but_H_ang": 0.07, "bader_charge_e": 0.41, "atoms'_Hirshfeld_moments_muB": [0.0, 0.0, 0.0, 0.0, 0.0, 0.0], "moment_of_the_cell_muB": 0.0, "highest_filled_and_lowest_empty_level_on_the_mesh_from_the_vacuum_eV": [-4.93, -4.22], "binding_within_the_cluster_lifted_off_and_frozen_eV": 15.89, "binding_of_that_frozen_cluster_to_the_slab_eV": 1.07, "distance_to_its_periodic_image_ang": 11.0, "atoms_from_its_middle_ang": ["Sn -0.90 0.14 2.24", "Sn 0.63 -1.50 0.44", "Sn 1.40 0.28 -1.76", "Sn 1.56 1.38 0.96", "Sn -1.10 1.17 -0.46", "Sn -1.60 -1.48 -1.42"], "nearest_slab_atoms_ang": ["Se -0.46 -0.98 -4.12", "Se 1.40 2.29 -4.10", "Se 3.28 -0.97 -4.10"]}}, "states_in_HSE06+D3(BJ)": {"flat": {"moment_of_the_cell_muB": 0.5, "work_function_eV": 4.05}, "heaped": {"moment_of_the_cell_muB": 0.0, "highest_filled_and_lowest_empty_level_on_the_mesh_from_the_vacuum_eV": [-5.03, -4.06]}, "clean slab": {"band_edges_from_the_vacuum_on_a_3x3_mesh_through_Gamma_eV": [-6.08, -4.12]}, "D3's_part_of_heaped_less_flat_which_can_jump_with_coordination_eV": 1.1}, "lone_adatom": {"binding_against_the_free_atom_eV": {"r²SCAN+rVV10": 1.63, "PBEsol": 1.98, "rev-vdW-DF2": 1.84, "HSE06+D3(BJ)": 1.67}, "in_r²SCAN+rVV10": {"each_atom's_nearest_in_the_slab_ang": ["Se 2.68, Se 2.69, Pt 3.07, Se 3.07"], "heights_over_the_clean_slab's_highest_atom_but_H_ang": [1.83], "largest_move_of_a_slab_atom_but_H_ang": 0.14, "bader_charge_e": 0.72, "atoms'_Hirshfeld_moments_muB": [0.0], "moment_of_the_cell_muB": 0.0, "highest_filled_and_lowest_empty_level_on_the_mesh_from_the_vacuum_eV": [-4.39, -4.31]}}, "free_atom's_unpaired_electrons": {"r²SCAN+rVV10": 2.0, "PBEsol": 2.0, "rev-vdW-DF2": 2.0, "HSE06+D3(BJ)": 2.0}, "clean_slab_in_r²SCAN+rVV10": {"band_edges_from_the_vacuum_on_a_3x3_mesh_through_Gamma_eV": [-5.95, -4.36]}, "other_runs": "Those of the lone adatom, the clean slab and the other references are in this pair's record of two atoms, and each smaller cluster's in its own.", "notes_on_the_results": {"doubts": ["The program questioned the state or energy of the free atom in PBEsol (fractionally_occupied_shell) and the free atom in rev-vdW-DF2 (fractionally_occupied_shell)."]}, "run_times": ["relaxations with a learned potential, and not DFT, 5 runs (54 atoms): 1 to 20 s each on one shared H100.", "search for a cluster's structures on the learned potential PET-MAD-S v1.6.0 (54 atoms): 142 s on 8 vCPUs (Intel Xeon).", "search for a cluster's structures on the learned potential PET-OMat-S v1.0.0 (54 atoms): 188 s on 8 vCPUs (AMD EPYC).", "r²SCAN+rVV10 points of a first look at a cluster, in the DFT code, 11 runs (54 atoms): 12 to 13 s each on one H100.", "r²SCAN+rVV10 points of a first look at a cluster (first steps chosen on PET-MAD-S v1.6.0, corrected to them), in the DFT code, 6 runs (54 atoms): 19 to 23 s each on one H100.", "r²SCAN+rVV10 points of a first look at a cluster (first steps chosen on PET-OMat-S v1.0.0, corrected to them), in the DFT code, 4 runs (54 atoms): 17 to 24 s each on one H100.", "r²SCAN+rVV10 points that relax a cluster, in the DFT code, 7 runs (54 atoms): 11 to 22 s each on one H100.", "r²SCAN+rVV10 points that relax a cluster (first steps chosen on PET-OMat-S v1.0.0, corrected to them), in the DFT code (54 atoms): 23 s on one H100.", "r²SCAN+rVV10 points that relax a cluster, with the search for lower states, in the DFT code, 3 runs (54 atoms): 45 to 56 s each on one H100.", "r²SCAN+rVV10 points that relax a cluster, with the search for lower states (first steps chosen on PET-OMat-S v1.0.0, corrected to them), in the DFT code (54 atoms): 39 s on one H100.", "PBEsol points that relax a cluster, with the search for lower states, in the DFT code (54 atoms): 24 s on one H100.", "rev-vdW-DF2 points that relax a cluster, with the search for lower states, in the DFT code (54 atoms): 23 s on one H100.", "HSE06+D3(BJ) single point of a cluster on its slab, with the search for lower states, in the DFT code, 2 runs (54 atoms): 48 to 85 s each on one H100.", "r²SCAN+rVV10 single points of a cluster lifted off its slab, with the search for lower states, in the DFT code, 2 runs (6 atoms): 13 to 15 s each on one H100.", "PBEsol points that relax a cluster, with the search for lower states (first steps chosen on PET-OMat-S v1.0.0, corrected to them), in the DFT code (54 atoms): 23 s on one H100.", "rev-vdW-DF2 points that relax a cluster, with the search for lower states (first steps chosen on PET-OMat-S v1.0.0, corrected to them), in the DFT code (54 atoms): 23 s on one H100."]}